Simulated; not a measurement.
{"series": "The size of W on a site of Ga in crystals with a gap, at the charge +1", "what_changes": "the host", "about": "These values are gathered from the members' own records, and the series may have further members that aren't given here. A pair of members is compared in the methods that have both. The methods disagree on it if two put it in opposite orders, each by more than any stated margin, and it's otherwise too close to tell if one is within that margin. Signs are counted likewise. A percentage is null where the mean size is within the margin. Agreement between methods doesn't show that they're right.", "quantities": [{"quantity": "the relaxation volume with the Fermi level tied to the conduction band's edge, in Å³", "methods_and_checks": ["Plane-wave PAW DFT, from supercells' stresses, with each method on its own lattice. Against measurements, and as a share of their mean size, HSE06 missed the volumes of 12 dopants in Si, Ge, GaAs and diamond by 20% on average, the pressure shifts of 16 levels in Si, Ge, GaAs and InP by 19%, and the traceless dipoles of 6 defects in Si and diamond by 26%, with every clear sign right. Most of those levels' shifts are largely the band's own. No other host was checked, and so no oxide or nitride."], "members": [{"member": "In0.5Ga0.5As ordered in (001) planes", "HSE06": 21.0, "DD-r²SCAN": 20.8, "r²SCAN": 20.3}, {"member": "crystalline InGaZnO4 with Ga and Zn ordered", "HSE06": 12.4, "DD-r²SCAN": 12.3, "r²SCAN": 12.4}, {"member": "wurtzite GaN", "HSE06": 11.3, "DD-r²SCAN": 11.3, "r²SCAN": 11.3}, {"member": "zinc-blende GaAs", "HSE06": 23.8, "DD-r²SCAN": 23.7, "r²SCAN": 23.3}, {"member": "zinc-blende GaP", "HSE06": 1.3, "DD-r²SCAN": 1.9, "r²SCAN": 1.7}, {"member": "β-Ga2O3", "HSE06": 12.9, "DD-r²SCAN": 12.9, "r²SCAN": 12.7}], "agreement": {"margin": 0.7, "all methods": {"on_each_member's_sign": {"agree": 6, "disagree": 0}, "on_each_pair's_order": {"agree": 14, "disagree": 0, "too_close_to_tell": 1}}, "DD-r²SCAN against HSE06": {"on_each_member's_sign": {"agree": 6, "disagree": 0}, "on_each_pair's_order": {"agree": 14, "disagree": 0, "too_close_to_tell": 1}, "mean_difference": 0.0333, "mean_absolute_difference_as_percent_of_the_mean_size": 1.2, "mean_absolute_difference_in_changes_between_members_as_percent_of_their_mean_size": 3.1}, "r²SCAN against HSE06": {"on_each_member's_sign": {"agree": 6, "disagree": 0}, "on_each_pair's_order": {"agree": 14, "disagree": 0, "too_close_to_tell": 1}, "mean_difference": -0.167, "mean_absolute_difference_as_percent_of_the_mean_size": 2.2, "mean_absolute_difference_in_changes_between_members_as_percent_of_their_mean_size": 5.1}}}]}